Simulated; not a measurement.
{"formula": "RuIrTe4", "space_group": "P2/m", "property": "Bader charges", "method": {"name": "r²SCAN, with Bader's analysis of the density", "program": "our DFT code", "known_error": "In our tests on over 100 crystals, our DFT code's and VASP's mean charges of an element differed by 0.01 e in the median, and by about 0.3 e at most, in perchlorates, where our DFT code's match a calculation with all the electrons."}, "notes": ["Sites are numbered by element in the order of the structure's list, and are given only where an element's atoms differ by 0.05 e or more.", "A Bader charge is not an oxidation state: in a salt it's usually smaller, and in an alloy it also counts how the atoms share the space.", "Our own script averages the atoms' charges, and gives any maximum of the density on a bond between two like atoms of a non-metal or metalloid to those atoms.", "Electrons between the atoms, as in an electride, count as an atom's unless the density has a maximum there.", "The values leave out spin–orbit coupling."], "structure": {"cell": {"a": 5.428, "b": 4.076, "c": 6.445, "beta": 90.16}, "sites": [["Ru", "1a", 0, 0, 0], ["Ir", "1h", 0.5, 0.5, 0.5], ["Te", "2m", 0.2223, 0, 0.3651], ["Te", "2n", 0.274, 0.5, 0.8682]], "relaxed_in": "r²SCAN", "starting_structure": "a guess, made by putting other elements into another crystal's structure, and relaxing or resizing it with learned potentials"}, "values": {"mean_charges_e": {"Ru": -0.08, "Ir": -0.4, "Te": 0.12}, "charges_of_unlike_sites_e": {"Te1": 0.16, "Te2": 0.08}, "mean_basin_volumes_Å3": {"Ru": 17.9, "Ir": 20.7, "Te": 26.0}}, "ground_state": {"method": "r²SCAN", "program": "our DFT code", "energy_above_hull_meV_per_atom": 58, "magnetic_order": "none"}, "run_times": {"this_property": ["Our DFT code, r²SCAN single point with Bader charges (6 atoms, 576 k-points): 28 s on 4 vCPUs (AMD EPYC)."]}}